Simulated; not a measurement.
{"series": "Core-level shifts of the host's atoms around a guest on a site of In next to N on a site of O in bixbyite In₂O₃", "what_changes": "the guest and the charge, and with them at times the shape or the kind of site", "about": "These values are gathered from the members' own records, and the series may have further members that aren't given here. A pair of members is compared in the methods that have both. The methods disagree on it if two put it in opposite orders, each by more than any stated margin, and it's otherwise too close to tell if one is within that margin. Signs are counted likewise. A percentage is null where the mean size is within the margin. Agreement between methods doesn't show that they're right.", "quantities": [{"quantity": "the O 1s shift of any O that is bonded to H, or else of the defect's own O, or else of the one whose bonds it changes most, or if our count of bonds finds none, of the one within 5.5 Å that has the largest initial-state shift, against its own site in the perfect crystal (or, if it's on none, the mean of the sites), in eV", "methods_and_checks": ["Each is a ΔSCF shift in VASP, with a whole core hole, on r²SCAN's structure in a cell of 160 sites, and is positive for a higher binding energy. A small v is a vacancy. This method missed its lab check: r²SCAN's shifts of hosts' atoms were a mean 56% off those measured for the same bonds at surfaces, at interfaces and in films, mostly too large at charged defects and too small at neutral ones, and its shifts of guests were 89% off. That of Si–H in silicon had the wrong sign, and no metal's line was checked."], "members": [{"member": "Al_In–N_O(+1)", "note": "The O is on or near a site of its own, 1.6 Å from the nearest part of the defect, and has 1 N at 1.60 Å, 1 Al at 2.01 Å and 2 In at 2.38 to 2.40 Å. The site of In that holds Al is of kind 2 of 2, which has 6 O at 2.13 to 2.23 Å in the perfect crystal.", "r²SCAN": 1.57, "HSE06": 1.55, "PBEsol": 1.55}, {"member": "Ga_In–N_O(+1)", "note": "The O is on or near a site of its own, 1.6 Å from the nearest part of the defect, and has 1 N at 1.56 Å and 2 In at 2.23 to 2.26 Å. The site of In that holds Ga is of kind 2 of 2, which has 6 O at 2.13 to 2.23 Å in the perfect crystal.", "r²SCAN": 1.4, "HSE06": 1.39, "PBEsol": 1.39}, {"member": "Mo_In–N_O(+2)", "note": "The O is on or near a site of its own, 1.9 Å from the nearest part of the defect, and has 1 Mo at 1.90 Å and 3 In at 2.30 to 2.42 Å. The site of In that holds Mo is of kind 2 of 2, which has 6 O at 2.13 to 2.23 Å in the perfect crystal.", "r²SCAN": 1.31, "HSE06": 1.35, "PBEsol": 1.22}], "agreement": {"margin": 0.1, "all methods": {"on_each_member's_sign": {"agree": 3, "disagree": 0}, "on_each_pair's_order": {"agree": 2, "disagree": 0, "too_close_to_tell": 1}}, "HSE06 against r²SCAN": {"on_each_member's_sign": {"agree": 3, "disagree": 0}, "on_each_pair's_order": {"agree": 2, "disagree": 0, "too_close_to_tell": 1}, "mean_difference": 0.00333, "mean_absolute_difference_as_percent_of_the_mean_size": 1.6, "mean_absolute_difference_in_changes_between_members_as_percent_of_their_mean_size": 23.1}, "PBEsol against r²SCAN": {"on_each_member's_sign": {"agree": 3, "disagree": 0}, "on_each_pair's_order": {"agree": 2, "disagree": 0, "too_close_to_tell": 1}, "mean_difference": -0.04, "mean_absolute_difference_as_percent_of_the_mean_size": 2.8, "mean_absolute_difference_in_changes_between_members_as_percent_of_their_mean_size": 30.8}}}, {"quantity": "the In 3d shift of the defect's own In, or else of the one whose bonds it changes most, or if our count of bonds finds none, of the one within 5.5 Å that has the largest initial-state shift, against its own site in the perfect crystal (or, if it's on none, the mean of the sites), in eV", "methods_and_checks": ["Each is a ΔSCF shift in VASP, with a whole core hole, on r²SCAN's structure in a cell of 160 sites, and is positive for a higher binding energy. A small v is a vacancy. This method missed its lab check: r²SCAN's shifts of hosts' atoms were a mean 56% off those measured for the same bonds at surfaces, at interfaces and in films, mostly too large at charged defects and too small at neutral ones, and its shifts of guests were 89% off. That of Si–H in silicon had the wrong sign, and no metal's line was checked."], "members": [{"member": "Ga_In–N_O(-1)", "note": "The In is on or near a site of its own, 2.2 Å from the nearest part of the defect, and has 1 N at 2.16 Å and 5 O at 2.16 to 2.29 Å. The site of In that holds Ga is of kind 1 of 2, which has 6 O at 2.18 Å in the perfect crystal.", "r²SCAN": -0.7, "HSE06": -0.72, "PBEsol": -0.64}, {"member": "Ge_In–N_O(0)", "note": "The In is on or near a site of its own, 2.1 Å from the nearest part of the defect, and has 1 N at 2.15 Å and 5 O at 2.15 to 2.26 Å. The site of In that holds Ge is of kind 1 of 2, which has 6 O at 2.18 Å in the perfect crystal.", "r²SCAN": -0.27, "HSE06": -0.29, "PBEsol": -0.24}, {"member": "Hf_In–N_O(0)", "note": "The In is on or near a site of its own, 2.1 Å from the nearest part of the defect, and has 1 N at 2.13 Å and 5 O at 2.17 to 2.27 Å. The site of In that holds Hf is of kind 2 of 2, which has 6 O at 2.13 to 2.23 Å in the perfect crystal.", "r²SCAN": -0.31, "HSE06": -0.33, "PBEsol": -0.27}], "agreement": {"margin": 0.1, "all methods": {"on_each_member's_sign": {"agree": 3, "disagree": 0}, "on_each_pair's_order": {"agree": 2, "disagree": 0, "too_close_to_tell": 1}}, "HSE06 against r²SCAN": {"on_each_member's_sign": {"agree": 3, "disagree": 0}, "on_each_pair's_order": {"agree": 2, "disagree": 0, "too_close_to_tell": 1}, "mean_difference": -0.02, "mean_absolute_difference_as_percent_of_the_mean_size": 4.7, "mean_absolute_difference_in_changes_between_members_as_percent_of_their_mean_size": 0.0}, "PBEsol against r²SCAN": {"on_each_member's_sign": {"agree": 3, "disagree": 0}, "on_each_pair's_order": {"agree": 2, "disagree": 0, "too_close_to_tell": 1}, "mean_difference": 0.0433, "mean_absolute_difference_as_percent_of_the_mean_size": 10.2, "mean_absolute_difference_in_changes_between_members_as_percent_of_their_mean_size": 7.0}}}]}